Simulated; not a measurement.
{"material": "I4/m Ti₅Te₄(110) on P-1 HfZrO₄(001) [baddeleyite (001)]", "family": "metals on semiconductors and insulators", "design": {"substrate": "HfZrO4", "film": "Ti5Te4", "fit": 1}, "method": "One abrupt interface between two stoichiometric slabs in vacuum, at 0 K, with the film strained to the substrate. Indices are on the axes of each space group's standard setting. Each crystal was relaxed beforehand in r²SCAN+rVV10 in VASP. The learned potential PET-MAD ranked its faces and endings, and with D3 chose the arrangement, and but for magnetic metals and some other magnets set the film's thinning and inner displacements and each slab's far face, which DFT holds as they are. r²SCAN+rVV10 in our DFT code (PAW, 480 eV, dipole correction) relaxed up to 6 Å on each side of the interface, and the same atoms of each slab alone, for up to three pairs of endings. The values are those of the pair with the highest work of separation less the cost of its two cuts, which is the potential's less what the bare slabs gain in DFT. Band edges are those of the unstrained bulk crystals in HSE06, plus any spin–orbit shift from r²SCAN in VASP, lined up by the atoms' potentials in each slab's middle, and followed to the interface along any field there.", "check_against_measurements": {"summary": "The barriers were compared with published measurements on 249 pairs, whatever face was measured and with a pair's two barriers related by its measured gap, and were 0.45 eV off for electrons and 0.53 for holes (root mean square), with the largest misses on wide gaps. Their differences between two substrates under one metal beat predicting none, though for electrons only narrowly without the gaps of over 5 eV, but those between two metals on one substrate didn't: they were 0.44 eV off against 0.38, though 70% of those measured at 0.2 eV or more had the right sign. The works were compared with those of 62 pairs, mostly from liquid drops on ceramics or glass and then raised by 28% (the median by which the solid metals' calculated surface energies exceed their liquids' measured surface tensions), and were 0.76 J/m² too high on average, most of all on nitrides, SiC and diamond, and their differences were worse than predicting none (1.04 against 0.54 J/m²). The dipole is unchecked. Where two metals' barriers were calculated to differ by 0.65 eV or more, the measured difference was typically a third of that, so a ranking of metals is the calculation's, and may not hold in real contacts. The 25 electron barriers that were calculated at 0.6 eV or less, with 1.5 eV or more for holes, were 0.5 eV too low on average. About a fifth of the library was added after this comparison: most of its magnets, ordered alloys and semimetals, every crystal of over 24 atoms, and those with Pr, Nd or a noble gas. Eleven electron barriers with those metals, seven of them Cr's, were then 0.77 eV off, or 0.43 without Cr on BN, which was 2.2 eV too low. Three more were stopped unfinished.", "properties": {"electron barrier": {"bar": "missed, with an error in a change of substrate of 0.63 eV, against a bar of 0.40 and 1.31 for predicting no change", "least_change_taken_as_resolved": "0.65 eV"}, "hole barrier": {"bar": "missed, with an error in a change of substrate of 0.80 eV, against a bar of 0.40 and 1.71 for predicting no change", "least_change_taken_as_resolved": "0.8 eV"}}, "failed": {"a barrier's change between two metals on one substrate": "an error of 0.44 eV, against a bar of 0.40 and 0.38 for predicting no change", "work of separation": "an error in a change of 1.04 J/m², against a bar of 0.45 and 0.54 for predicting no change"}}, "known_limit": "Against measurements of liquid metals on crystals with a gap, this method's works of separation did worse than predicting no change. They are those of ideal, clean faces, and can be many times the measured ones, above all on diamond, SiC and nitrides.", "warnings": ["HfZrO₄ is a small ordered cell, which stands for a crystal whose mixed atoms are usually disordered. Its gap and band edges may differ from a random one's by a few tenths of an eV.", "Nothing tests how far the two crystals would react in time, or whether this interface could be grown. Other faces, endings or oxygen contents can give very different values."], "caution": "Some of these results are doubtful; see the notes after them.", "substrate": {"formula": "HfZrO4", "space_group": "P-1", "lattice_lengths_A": [5.118, 5.194, 5.295], "face": "(001)", "cells_in_the_ending": 1, "outer_planes_before_relaxing": "O, ZrO at 0.8 Å, HfO at 1.6 Å, O₂ at 2.5 Å (the cut goes through a plane of O₂, and leaves it partly filled, with O)", "on_the_relaxed_bare_face": "each element's outermost atom lies at a depth of 0.0 Å for O, 0.9 Å for Zr and 1.2 Å for Hf", "hse06_gap_eV": 5.37, "r2scan_rvv10_gap_without_spin_orbit_coupling_eV": 4.29, "spin_orbit_coupling_included": true, "bare_ionisation_energy_eV": 8.3, "bare_electron_affinity_eV": 2.93}, "film": {"formula": "Ti5Te4", "space_group": "I4/m", "lattice_lengths_A": [10.152, 10.152, 3.738], "face": "(110)", "cells_in_the_ending": 1, "outer_planes_before_relaxing": "TiTe, Te at 0.8 Å, Ti at 2.0 Å, Ti at 2.4 Å", "on_the_relaxed_bare_face": "each element's outermost atom lies at a depth of 0.0 Å for Te and 0.5 Å for Ti", "note": "The lattice lengths are the unstrained crystal's, and the bare levels the strained film's.", "bare_work_function_eV": 3.8}, "fit": "3 cells of Ti₅Te₄(110) on 3 of HfZrO₄(001), with [1-1-1] along [110], in 79.7 Å² and 198 atoms; the film is strained by +3.1% and −3.9% in the plane and +0.5% along its normal", "values": {"electron_barrier_eV": 0.88, "hole_barrier_eV": 4.49, "work_of_separation_J_per_m2": 1.08, "shortest_distance_across_A": 1.99, "interface_dipole_eV": -0.0}, "standard_errors": {}, "definitions": {"electron_barrier_eV": "The substrate's conduction edge less the Fermi level.", "hole_barrier_eV": "The Fermi level less the substrate's valence edge.", "work_of_separation_J_per_m2": "The energy to part the interface into two relaxed slabs, with the film still strained.", "shortest_distance_across_A": "The shortest distance between an atom of the substrate and one of the film.", "interface_dipole_eV": "How far joining raises the film's levels against the substrate's, from where a common vacuum level puts them."}, "search": ["the learned potential PET-MAD, with D3's dispersion, relaxed 32 placings of 2 pairs of endings, and has a work of separation of 1.24 J/m² for this one", "HfZrO₄ ends, before relaxing and in one cell of its face, in O, ZrO at 0.8 Å, HfO at 1.6 Å, O₂ at 2.5 Å (the cut goes through a plane of O₂, and leaves it partly filled, with O)", "Ti₅Te₄ ends, before relaxing and in one cell of its face, in TiTe, Te at 0.8 Å, Ti at 2.0 Å, Ti at 2.4 Å", "HfZrO₄'s indices are on its ordered cell's axes, and its (001) is the (001) face of its parent baddeleyite"], "other_endings": ["in the same DFT with HfZrO₄ ending in O, HfO at 0.8 Å, ZrO at 1.5 Å, O₂ at 2.5 Å (the cut goes through a plane of O₂, and leaves it partly filled, with O), which ranks 0.18 J/m² behind: electron barrier 0.97 eV, hole barrier 4.40 eV, dipole −0.16 eV and work of separation 0.94 J/m², with a bare ionisation energy of 8.36 eV for HfZrO₄ and Ti–O nearest across (its joined cell's furthest atom, of O, moved 0.75 Å)"], "bonding": "shortest distance across 1.99 Å (Ti–O, the film's atom first); contacts within 1.17 times their covalent radii and 0.7 Å of both atoms' shortest: Ti–O 5.0 per nm² at 1.99–2.10 Å, Te–Zr 2.5 per nm² at 2.97–3.13 Å, Te–Hf 1.3 per nm² at 3.16 Å", "structure": {"cell_A": [[5.131, 5.194, 0.0], [-10.224, 5.194, 0.0], [0.0, 0.0, 48.0]], "symbols": "O O Zr Hf O O O O Hf Zr O O O O Zr Hf O O O O Hf Zr O O O O Zr Hf O O O O Hf Zr O O O O Zr Hf O O O O Hf Zr O O O O Zr Hf O O O O Hf Zr O O O O Zr Hf O O O O Hf Zr O O O O Zr Hf O O O O Hf Zr O O O O Zr Hf O O O O Hf Zr O O O O Zr Hf O O O O Hf Zr O O O O Zr Hf O O O O Hf Zr O O O O Zr Hf O O O O Hf Zr O O O O Zr Hf O O O O Hf Zr O O Te Ti Te Ti Ti Ti Te Ti Te Te Ti Te Ti Ti Ti Te Ti Te Te Ti Te Ti Ti Ti Te Ti Te Te Ti Te Ti Ti Ti Te Ti Te Te Ti Te Ti Ti Ti Te Ti Te Te Ti Te Ti Ti Ti Te Ti Te", "substrate_atoms": 144, "positions_from_the_learned_potential_A": [[-2.3, 8.91, 6.84], [0.0, 6.27, 7.19], [-8.67, 5.01, 7.74], [-1.17, 7.67, 8.02], [-4.75, 8.87, 8.5], [-2.74, 6.55, 8.91], [-7.49, 4.0, 9.41], [-0.42, 6.92, 9.95], [-3.84, 8.05, 10.33], [-1.6, 5.45, 10.71], [-5.04, 9.5, 11.07], [-3.19, 6.55, 11.67], [-2.71, 9.05, 11.98], [-0.89, 6.09, 12.66], [-9.4, 5.0, 12.94], [-2.06, 7.6, 13.36], [-5.46, 3.48, 13.64], [-3.62, 6.49, 14.35], [-3.13, 9.14, 14.56], [-1.3, 6.95, 15.26], [-4.69, 8.02, 15.54], [-2.48, 5.43, 15.97], [-5.87, 4.34, 16.25], [-4.06, 6.56, 16.96], [-3.55, 9.05, 17.17], [-1.75, 6.08, 17.89], [-5.14, 4.99, 18.16], [-2.92, 7.59, 18.59], [-6.32, 3.47, 18.87], [-4.48, 6.48, 19.57], [-3.99, 9.13, 19.79], [-2.16, 6.94, 20.49], [-0.44, 8.01, 20.77], [-3.34, 5.42, 21.19], [-6.73, 4.33, 21.47], [-4.9, 6.54, 22.19], [-4.41, 9.05, 22.5], [-2.58, 6.11, 23.11], [-6.03, 4.95, 23.41], [-3.77, 7.56, 23.84], [-2.06, 8.65, 24.24], [-0.16, 6.48, 24.67], [-4.83, 9.07, 25.25], [-2.95, 6.82, 25.84], [-1.24, 7.82, 26.1], [-4.18, 5.32, 26.41], [-7.41, 4.38, 26.91], [-0.38, 6.23, 27.11], [2.81, 3.72, 6.84], [-5.12, 6.27, 7.19], [1.57, 5.01, 7.74], [-6.28, 7.67, 8.02], [0.36, 3.68, 8.5], [-7.86, 6.55, 8.91], [2.75, 4.0, 9.41], [-5.53, 6.92, 9.95], [1.27, 2.86, 10.33], [-6.72, 5.45, 10.71], [0.07, 4.31, 11.07], [-8.31, 6.55, 11.67], [2.39, 3.86, 11.98], [-6.01, 6.09, 12.66], [0.84, 5.0, 12.94], [-7.18, 7.6, 13.36], [-5.45, 8.67, 13.64], [-8.74, 6.49, 14.35], [1.98, 3.94, 14.56], [-6.42, 6.95, 15.26], [0.41, 2.83, 15.54], [-7.6, 5.43, 15.97], [-5.86, 9.54, 16.25], [1.04, 1.37, 16.96], [1.56, 3.86, 17.17], [-6.87, 6.08, 17.89], [-5.13, 10.18, 18.16], [2.19, 2.4, 18.59], [-6.31, 8.66, 18.87], [0.62, 1.28, 19.57], [1.12, 3.93, 19.79], [-7.28, 6.94, 20.49], [-5.55, 8.01, 20.77], [-8.46, 5.42, 21.19], [3.5, 4.33, 21.47], [0.19, 1.35, 22.2], [0.69, 3.85, 22.47], [-7.71, 6.08, 23.11], [4.21, 4.97, 23.4], [1.3, 2.35, 23.8], [3.02, 3.48, 24.15], [-5.28, 6.42, 24.76], [0.24, 3.85, 25.16], [-8.06, 6.79, 25.65], [-6.45, 7.93, 26.01], [-9.24, 5.43, 26.44], [2.74, 4.15, 26.86], [-5.68, 6.51, 27.31], [-2.31, 3.72, 6.84], [-0.01, 1.07, 7.19], [-3.55, 5.01, 7.74], [-1.18, 2.48, 8.02], [-4.76, 3.68, 8.5], [2.37, 6.55, 8.91], [-2.37, 4.0, 9.41], [-0.43, 1.72, 9.95], [-3.85, 2.86, 10.33], [3.52, 5.45, 10.71], [-5.05, 4.31, 11.07], [1.93, 6.55, 11.67], [-2.72, 3.86, 11.98], [-0.9, 0.89, 12.66], [-4.28, 5.0, 12.94], [-2.07, 2.41, 13.36], [-0.34, 3.48, 13.64], [1.5, 6.49, 14.35], [-3.14, 3.94, 14.56], [-1.31, 1.76, 15.26], [-4.7, 2.83, 15.54], [2.64, 5.43, 15.97], [-0.75, 4.34, 16.25], [1.06, 6.56, 16.96], [-3.56, 3.86, 17.17], [3.37, 6.08, 17.89], [-0.02, 4.99, 18.16], [-2.93, 2.4, 18.59], [-1.21, 3.47, 18.87], [0.63, 6.48, 19.57], [-4.0, 3.93, 19.79], [-2.18, 1.75, 20.49], [-0.45, 2.82, 20.77], [1.77, 5.42, 21.19], [-1.62, 4.33, 21.47], [0.22, 6.54, 22.16], [-4.43, 3.87, 22.45], [2.55, 6.12, 23.08], [-0.89, 5.0, 23.38], [-3.8, 2.39, 23.76], [-2.14, 3.59, 24.24], [-0.23, 1.24, 24.8], [-4.85, 3.85, 25.16], [-2.9, 1.59, 25.61], [-1.4, 2.81, 26.05], [1.13, 5.31, 26.31], [-2.71, 3.97, 27.15], [-0.19, 1.76, 27.34], [-3.02, 4.42, 41.16], [-5.63, 3.59, 40.66], [0.28, 6.18, 40.37], [-1.02, 4.1, 39.14], [-7.15, 4.8, 38.67], [-1.32, 7.24, 38.31], [-2.62, 5.15, 37.1], [-1.84, 2.58, 36.47], [0.64, 6.87, 36.29], [-1.31, 3.56, 33.93], [-3.96, 2.66, 33.76], [-1.45, 7.04, 33.16], [-2.7, 4.9, 31.97], [-5.41, 3.94, 31.55], [0.36, 6.37, 31.17], [-0.92, 4.25, 29.9], [-3.62, 3.64, 28.97], [-1.08, 7.74, 29.3], [0.38, 2.69, 41.16], [-2.22, 1.86, 40.66], [3.69, 4.45, 40.37], [-7.84, 7.57, 39.14], [-3.74, 3.07, 38.67], [2.09, 5.51, 38.31], [0.79, 3.42, 37.1], [-8.66, 6.04, 36.47], [4.05, 5.14, 36.29], [-8.13, 7.02, 33.93], [-0.55, 0.93, 33.76], [1.97, 5.28, 33.13], [0.69, 3.13, 31.9], [-2.06, 2.18, 31.54], [3.72, 4.61, 31.06], [-7.75, 7.6, 29.79], [-0.2, 1.66, 29.35], [2.24, 6.11, 29.15], [-6.43, 6.15, 41.16], [-9.03, 5.32, 40.66], [-3.13, 7.91, 40.37], [-4.43, 5.84, 39.14], [-0.33, 1.34, 38.67], [-4.73, 8.98, 38.31], [-6.03, 6.88, 37.1], [-5.25, 4.31, 36.47], [-2.77, 8.6, 36.29], [-4.72, 5.29, 33.93], [-7.36, 4.39, 33.76], [-4.9, 8.76, 33.12], [-6.22, 6.63, 31.92], [-8.94, 5.65, 31.51], [-3.03, 8.18, 31.17], [-4.24, 6.03, 30.04], [-6.44, 5.13, 28.47], [-4.54, 9.41, 29.12]], "relaxed_positions_A": [[-2.3, 8.91, 6.84], [0.0, 6.27, 7.19], [-8.67, 5.01, 7.74], [-1.17, 7.67, 8.02], [-4.75, 8.87, 8.5], [-2.74, 6.55, 8.91], [-7.49, 4.0, 9.41], [-0.42, 6.92, 9.95], [-3.84, 8.05, 10.33], [-1.6, 5.45, 10.71], [-5.04, 9.5, 11.07], [-3.19, 6.55, 11.67], [-2.71, 9.05, 11.98], [-0.89, 6.09, 12.66], [-9.4, 5.0, 12.94], [-2.06, 7.6, 13.36], [-5.46, 3.48, 13.64], [-3.62, 6.49, 14.35], [-3.13, 9.14, 14.56], [-1.3, 6.95, 15.26], [-4.69, 8.02, 15.54], [-2.48, 5.43, 15.97], [-5.87, 4.34, 16.25], [-4.06, 6.56, 16.96], [-3.55, 9.05, 17.17], [-1.75, 6.08, 17.89], [-5.14, 4.99, 18.16], [-2.92, 7.59, 18.59], [-6.32, 3.47, 18.87], [-4.48, 6.48, 19.57], [-3.99, 9.13, 19.79], [-2.16, 6.94, 20.49], [-0.44, 8.01, 20.77], [-3.34, 5.42, 21.19], [-6.73, 4.33, 21.47], [-4.9, 6.55, 22.16], [-4.41, 9.05, 22.47], [-2.58, 6.1, 23.1], [-6.04, 4.95, 23.42], [-3.77, 7.56, 23.84], [-2.06, 8.65, 24.2], [-0.15, 6.47, 24.65], [-4.83, 9.06, 25.2], [-2.98, 6.84, 25.81], [-1.27, 7.84, 26.12], [-4.21, 5.34, 26.41], [-7.38, 4.38, 26.86], [-0.43, 6.21, 27.07], [2.81, 3.72, 6.84], [-5.12, 6.27, 7.19], [1.57, 5.01, 7.74], [-6.28, 7.67, 8.02], [0.36, 3.68, 8.5], [-7.86, 6.55, 8.91], [2.75, 4.0, 9.41], [-5.53, 6.92, 9.95], [1.27, 2.86, 10.33], [-6.72, 5.45, 10.71], [0.07, 4.31, 11.07], [-8.31, 6.55, 11.67], [2.39, 3.86, 11.98], [-6.01, 6.09, 12.66], [0.84, 5.0, 12.94], [-7.18, 7.6, 13.36], [-5.45, 8.67, 13.64], [-8.74, 6.49, 14.35], [1.98, 3.94, 14.56], [-6.42, 6.95, 15.26], [0.41, 2.83, 15.54], [-7.6, 5.43, 15.97], [-5.86, 9.54, 16.25], [1.04, 1.37, 16.96], [1.56, 3.86, 17.17], [-6.87, 6.08, 17.89], [-5.13, 10.18, 18.16], [2.19, 2.4, 18.59], [-6.31, 8.66, 18.87], [0.62, 1.28, 19.57], [1.12, 3.93, 19.79], [-7.28, 6.94, 20.49], [-5.55, 8.01, 20.77], [-8.46, 5.42, 21.19], [3.5, 4.33, 21.47], [0.19, 1.36, 22.17], [0.68, 3.86, 22.45], [-7.72, 6.07, 23.08], [4.22, 4.97, 23.42], [1.3, 2.36, 23.81], [3.03, 3.48, 24.11], [-5.28, 6.41, 24.73], [0.23, 3.86, 25.15], [-8.04, 6.79, 25.61], [-6.44, 7.93, 26.02], [-9.19, 5.41, 26.42], [2.73, 4.14, 26.83], [-5.68, 6.53, 27.3], [-2.31, 3.72, 6.84], [-0.01, 1.07, 7.19], [-3.55, 5.01, 7.74], [-1.18, 2.48, 8.02], [-4.76, 3.68, 8.5], [2.37, 6.55, 8.91], [-2.37, 4.0, 9.41], [-0.43, 1.72, 9.95], [-3.85, 2.86, 10.33], [3.52, 5.45, 10.71], [-5.05, 4.31, 11.07], [1.93, 6.55, 11.67], [-2.72, 3.86, 11.98], [-0.9, 0.89, 12.66], [-4.28, 5.0, 12.94], [-2.07, 2.41, 13.36], [-0.34, 3.48, 13.64], [1.5, 6.49, 14.35], [-3.14, 3.94, 14.56], [-1.31, 1.76, 15.26], [-4.7, 2.83, 15.54], [2.64, 5.43, 15.97], [-0.75, 4.34, 16.25], [1.06, 6.56, 16.96], [-3.56, 3.86, 17.17], [3.37, 6.08, 17.89], [-0.02, 4.99, 18.16], [-2.93, 2.4, 18.59], [-1.21, 3.47, 18.87], [0.63, 6.48, 19.57], [-4.0, 3.93, 19.79], [-2.18, 1.75, 20.49], [-0.45, 2.82, 20.77], [1.77, 5.42, 21.19], [-1.62, 4.33, 21.47], [0.22, 6.56, 22.13], [-4.44, 3.87, 22.44], [2.55, 6.12, 23.06], [-0.89, 5.0, 23.4], [-3.79, 2.39, 23.77], [-2.13, 3.59, 24.23], [-0.21, 1.23, 24.75], [-4.86, 3.84, 25.15], [-2.89, 1.6, 25.6], [-1.4, 2.82, 26.07], [1.13, 5.33, 26.34], [-2.73, 4.02, 27.1], [-0.17, 1.74, 27.26], [-2.99, 4.42, 41.17], [-5.6, 3.59, 40.67], [0.31, 6.18, 40.39], [-1.0, 4.1, 39.16], [-7.12, 4.8, 38.69], [-1.29, 7.24, 38.33], [-2.59, 5.15, 37.12], [-1.81, 2.57, 36.49], [0.67, 6.87, 36.31], [-1.28, 3.56, 33.95], [-3.93, 2.66, 33.77], [-1.4, 7.05, 33.12], [-2.66, 4.87, 31.97], [-5.36, 3.96, 31.53], [0.43, 6.38, 31.14], [-0.86, 4.26, 29.9], [-3.49, 3.64, 28.99], [-0.98, 7.79, 29.27], [0.41, 2.69, 41.17], [-2.19, 1.86, 40.67], [3.72, 4.45, 40.39], [-7.81, 7.57, 39.16], [-3.71, 3.07, 38.69], [2.12, 5.51, 38.33], [0.81, 3.42, 37.12], [-8.63, 6.04, 36.49], [4.08, 5.14, 36.31], [-8.1, 7.02, 33.95], [-0.52, 0.92, 33.77], [2.01, 5.29, 33.12], [0.69, 3.15, 31.94], [-2.02, 2.2, 31.52], [3.74, 4.64, 31.03], [-7.73, 7.63, 29.81], [-0.14, 1.71, 29.26], [2.3, 6.14, 29.13], [-6.4, 6.15, 41.17], [-9.0, 5.32, 40.67], [-3.1, 7.91, 40.39], [-4.4, 5.83, 39.16], [-0.3, 1.34, 38.69], [-4.7, 8.98, 38.33], [-6.0, 6.88, 37.12], [-5.22, 4.31, 36.49], [-2.74, 8.6, 36.31], [-4.69, 5.29, 33.95], [-7.34, 4.39, 33.77], [-4.86, 8.76, 33.08], [-6.21, 6.62, 31.91], [-8.88, 5.66, 31.49], [-2.96, 8.23, 31.12], [-4.19, 6.03, 30.03], [-6.46, 5.18, 28.57], [-4.48, 9.44, 29.12]], "largest_force_eV_per_A": 0.066}, "notes_on_the_results": {"warnings": ["HfZrO₄'s bare levels, and so the dipole, are those of its partly filled plane, and may be far from a real surface's. So may the line-up, where the crystals hardly bond."]}, "run_times": ["structure search with the learned potential PET-MAD and D3 (198 atoms): 397 s on 16 vCPUs (Intel Xeon).", "r²SCAN+rVV10 potentials and edges of a bulk crystal in our DFT code (12 atoms): 6 s on 16 vCPUs (AMD EPYC).", "HSE06 band edges of a bulk crystal in our DFT code (12 atoms): 9 s on 16 vCPUs (AMD EPYC).", "r²SCAN+rVV10 relaxation of a slab in our DFT code, 5 runs (54 to 198 atoms): 38 to 1,523 s each on 16 vCPUs (AMD EPYC, Intel Xeon).", "r²SCAN+rVV10 single point of a slab in our DFT code, 2 runs (198 atoms): 362 to 584 s each on 60 vCPUs (AMD EPYC).", "r²SCAN+rVV10 single point of a slab in our DFT code, 3 runs (54 to 144 atoms): 113 to 585 s each on 16 vCPUs (Intel Xeon)."]}